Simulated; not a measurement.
{"formula": "BaCaMgSb2", "space_group": "Cmc2_1", "property": "lattice thermal conductivity", "of": {"temperature_K": 300}, "method": {"name": "the phonons' Boltzmann equation with three-phonon, four-phonon and isotope scattering, and wave-like tunnelling between branches, on forces from r²SCAN+rVV10", "program": "The DFT code, phono3py 4.13 and FourPhonon 1.3, with our own scripts for the force constants", "known_error": "In our test of r²SCAN near 300 K on 44 crystals that are bonded in three dimensions, it lay typically 13% above single crystals' measured values and 50% above polycrystals', and one in ten was off by a factor of 2."}, "notes": ["The crystal is taken as perfectly ordered, and any mixing of its elements on one kind of site, as in a solid solution, would usually lower the conductivity, and greatly if their masses differ widely.", "The conductivity is a mean over directions, for the perfect lattice as it is at 0 K, whether or not that survives to this temperature.", "The force constants were fitted to the forces in 142 randomly displaced supercells, with Born charges found by perturbation theory with r²SCAN.", "The strongest bonds set the cubic forces' share, which says little of a loosely held atom.", "The carriers' medians are weighted by the heat that each mode carries, and that of the free path needn't be the product of the other two. These medians follow whichever modes still carry the heat, so more scattering can raise them.", "Branches are counted from the lowest at each wavevector.", "The phonons' mesh has 810 wavevectors, and a listed mode's share of the heat is that of all its equivalent wavevectors together. The modes nearest Γ also stand for the longer waves that the mesh misses, so their shares, and those of the lowest frequencies, depend on the mesh.", "Tunnelling between branches is in the conductivity, and is left out of the shares of the heat and of the medians.", "An element's sites are numbered in the order in which the structure lists them.", "Wavevectors q are in the reciprocal axes of the conventional cell. After ≡ comes the shortest equivalent one.", "The values leave out spin–orbit coupling.", "The remaining notes are on the crystal's structure and ground state.", "Without spin–orbit coupling, a narrow gap in r²SCAN+rVV10 of a compound of Sb, Te, Hg or Tl can be too wide as well as too narrow."], "structure": {"cell": {"a": 4.768, "b": 18.712, "c": 7.408}, "sites": [["Ba", "4a", 0, 0.1978, 0], ["Ca", "4a", 0, 0.0208, 0.2875], ["Mg", "4a", 0, 0.4068, 0.117], ["Sb", "4a", 0, 0.1643, 0.5167], ["Sb", "4a", 0, 0.4425, 0.5036]], "relaxed_in": "r²SCAN+rVV10", "starting_structure": "a guess, made by putting other elements into another crystal's structure, and relaxing or resizing it with learned potentials"}, "values": {"conductivity_W_per_m_K": 2.2, "conductivity_by_axis_W_per_m_K": {"a": 2.8, "b": 2.0, "c": 1.7}, "isotopically_pure_conductivity_W_per_m_K": 2.2, "conductivity_in_100_nm_grains_W_per_m_K": 1.5, "conductivity_by_axis_within_one_100_nm_grain_W_per_m_K": {"a": 2.0, "b": 1.4, "c": 1.2}, "frequency_below_which_heat_is_carried_in_100_nm_grains_cm-1": {"50%": 52, "90%": 102}, "percent_of_heat_by_the_lowest_three_branches_in_100_nm_grains": 54, "lattice_thermal_diffusivity_mm2_per_s": 1.8, "isochoric_heat_capacity_MJ_per_m3_K": 1.2, "heat_carriers": {"median_free_path_nm": 28, "median_speed_km_per_s": 1.9, "median_lifetime_ps": 13, "percent_of_heat_capacity_that_carries_half_the_heat": 1.3}, "frequency_below_which_heat_is_carried_cm-1": {"50%": 42, "90%": 94}, "percent_of_heat_by_frequency_cm-1": {"0 to 20": 19, "20 to 40": 30, "40 to 60": 22, "60 to 80": 14, "80 to 100": 8, "100 to 120": 3, "over 120": 5}, "percent_of_heat_by_branch": {"1": 20, "2": 19, "3": 26, "4": 8, "5": 4, "6": 3, "7 to 30": 20}, "modes_that_carry_the_most_heat": [{"branch": 3, "at": "q = (1/15, 0, 0)", "equivalent_wavevectors": 2, "frequency_cm-1": 20, "speed_km_per_s": 4.1, "lifetime_ps": 92, "percent_of_heat": 3.7}, {"branch": 1, "at": "q = (1/15, 1/3, 1/9)", "equivalent_wavevectors": 8, "frequency_cm-1": 20, "speed_km_per_s": 2.2, "lifetime_ps": 56, "percent_of_heat": 2.4}, {"branch": 3, "at": "q = (1/15, 1/3, 1/9)", "equivalent_wavevectors": 8, "frequency_cm-1": 37, "speed_km_per_s": 4.0, "lifetime_ps": 16, "percent_of_heat": 2.1}, {"branch": 3, "at": "q = (0, 1/3, 1/9)", "equivalent_wavevectors": 4, "frequency_cm-1": 28, "speed_km_per_s": 3.5, "lifetime_ps": 34, "percent_of_heat": 2.1}, {"branch": 3, "at": "q = (0, 1/3, 0)", "equivalent_wavevectors": 2, "frequency_cm-1": 23, "speed_km_per_s": 3.8, "lifetime_ps": 42, "percent_of_heat": 2.1}, {"branch": 3, "at": "q = (1/15, 0, 1/9)", "equivalent_wavevectors": 4, "frequency_cm-1": 27, "speed_km_per_s": 3.8, "lifetime_ps": 29, "percent_of_heat": 1.9}, {"branch": 2, "at": "q = (1/15, 1/3, 0)", "equivalent_wavevectors": 4, "frequency_cm-1": 16, "speed_km_per_s": 2.1, "lifetime_ps": 79, "percent_of_heat": 1.7}, {"branch": 1, "at": "q = (1/15, 1/3, 0)", "equivalent_wavevectors": 4, "frequency_cm-1": 16, "speed_km_per_s": 2.1, "lifetime_ps": 66, "percent_of_heat": 1.5}], "heat_capacity_weighted_anharmonic_linewidth_percent_of_frequency": 1.4, "cubic_forces_at_classical_thermal_displacements_percent_of_harmonic": 18, "four_phonon_percent_of_heat_carrying_phonons_scattering": 9, "tunnelling_percent_of_conductivity": 4}, "ground_state": {"method": "r²SCAN+rVV10", "program": "dft", "energy_above_hull_meV_per_atom": 0, "magnetic_order": "none"}, "notes_on_the_results": {"notes": ["The conductivity would be 12% higher without four-phonon scattering, and 2% lower in the relaxation-time approximation.", "Our own correction for the longest sound waves, which phono3py's mesh samples poorly, gives 11% of the conductivity.", "The grains' walls are taken to scatter every phonon. The conductivity in grains includes 0.09 W/(m K) of tunnelling, which was calculated again with the walls' scattering added to the modes' widths. The values by axis within one grain include tunnelling.", "Tunnelling isn't calculated again for the mean values without four-phonon scattering and with one isotope of each element, but is held at 0.09 W/(m K).", "By the fitted force constants, the lowest optical mode at Γ is 58 cm⁻¹, moving the atoms mostly along c, with 65% of its kinetic energy on Ba and 27% on Sb (23% on Sb2); and the lowest mode of the waves that double the cell, at the zone-boundary point q = (1, 0, 0) ≡ (0, 1, 0), is 30 cm⁻¹, moving the atoms mostly along c, with 70% of its kinetic energy on Sb (42% on Sb2 and 28% on Sb1) and 13% on Ca. Under 40 cm⁻¹ the fit can be off by tens of cm⁻¹, and can hide a weak instability. A mode can be low because its atoms are heavy, so these shares needn't show which atom is held most loosely.", "A separate calculation of its harmonic spectrum, by frozen waves, found no imaginary mode at its own wavevectors."]}, "run_times": {"this_property": ["Drawing of randomly displaced supercells: 1 s on 4 vCPUs (Intel Xeon).", "r²SCAN+rVV10 single point, 146 runs: from 6 s (30 atoms, 8 k-points) to 25 s (50 atoms, 2×2×2 k-mesh) on 16 vCPUs (AMD EPYC), summing to 33 min.", "r²SCAN DFPT permittivity and Born charges with their ground state (10 atoms, 80 k-points, 270-point k-mesh for the density and further k-points of its own for the field's response): 1.8 min on 16 vCPUs (AMD EPYC).", "phono3py and FourPhonon, phonon Boltzmann transport with three-phonon scattering and randomly sampled four-phonon processes, after a fit of force constants to given forces (10 atoms, 810 three-phonon q-points): 3.9 min on 16 vCPUs (AMD EPYC).", "Together these used 10 vCPU-hours."]}}